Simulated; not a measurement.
{"formula": "Gd3Si2S8Cl", "space_group": "C2/c", "property": "magnetic ground state among collinear orders", "method": {"name": "r²SCAN", "program": "dft", "known_error": "On compounds whose moments are Gd's in our tests, it told rightly whether a magnet has a net moment or is an antiferromagnet in 74 of 88, and gave a net moment to 14 of the 68 antiferromagnets. Its competing phases and elements may have used any of our builds. Put on one zero, their energies agreed within 0.13 meV per atom in nine of ten, but about one magnetic run in fifty ended in another state."}, "notes": ["The moments are spins alone, and a site's is that within a sphere whose radius is about 0.4 of its atom's shortest bond.", "A label such as Gd1 counts that element's sites, in the structure's order.", "The gap in r²SCAN is typically 20 to 30% too narrow, by our tests."], "caution": "Some of these results are doubtful; see the notes after them.", "structure": {"cell": {"a": 15.877, "b": 7.413, "c": 10.872, "beta": 101.67}, "sites": [["Gd", "4e", 0, 0.1523, 0.25], ["Gd", "8f", 0.2047, 0.3723, 0.6789], ["Si", "8f", 0.1556, 0.0387, 0.0197], ["S", "8f", 0.0691, 0.1747, 0.5271], ["S", "8f", 0.141, 0.2611, 0.1361], ["S", "8f", 0.1413, 0.0955, 0.8262], ["S", "8f", 0.218, 0.4398, 0.411], ["Cl", "4e", 0, 0.5066, 0.25]], "relaxed_in": "r²SCAN", "starting_structure": "a guess, made by putting other elements into another crystal's structure, and relaxing or resizing it with learned potentials"}, "values": {"magnetic_order": "antiferromagnetic", "kind_of_order_is_decided_in_this_method": false, "net_moment_μB_per_formula_unit": 0.0, "site_moments_μB": {"Gd1": [6.95, -6.95], "Gd2": [6.99, -6.99]}, "list_of_orders": [{"order": "spins opposed in all of the Gd2–Gd2 pairs at 4.16 Å, none at 4.77 Å, none of the Gd1–Gd2 pairs at 5.37 Å, all of the Gd2–Gd2 pairs at 5.76 Å, all of the Gd1–Gd1 pairs at 5.89 Å and none of the Gd2–Gd2 pairs at 6.98 Å", "energy_meV_per_magnetic_atom": -0.3}, {"order": "the ground state's order (spins opposed in none of the Gd2–Gd2 pairs at 4.16 Å, all at 4.77 Å, all of the Gd1–Gd2 pairs at 5.37 Å, all of the Gd2–Gd2 pairs at 5.76 Å, all of the Gd1–Gd1 pairs at 5.89 Å and none of the Gd2–Gd2 pairs at 6.98 Å)", "energy_meV_per_magnetic_atom": -0.3}, {"order": "spins opposed in all of the Gd2–Gd2 pairs at 4.16 Å, none at 4.77 Å, all of the Gd1–Gd2 pairs at 5.37 Å, all of the Gd2–Gd2 pairs at 5.76 Å, all of the Gd1–Gd1 pairs at 5.89 Å and none of the Gd2–Gd2 pairs at 6.98 Å", "energy_meV_per_magnetic_atom": -0.2}, {"order": "spins opposed in all of the Gd2–Gd2 pairs at 4.16 Å, none at 4.77 Å, half of the Gd1–Gd2 pairs at 5.37 Å, all of the Gd2–Gd2 pairs at 5.76 Å, all of the Gd1–Gd1 pairs at 5.89 Å and all of the Gd2–Gd2 pairs at 6.98 Å", "energy_meV_per_magnetic_atom": -0.2}, {"order": "parallel spins", "energy_meV_per_magnetic_atom": 0}]}, "ground_state": {"method": "r²SCAN", "program": "dft", "energy_above_hull_meV_per_atom": 11}, "notes_on_the_results": {"notes": ["By their coarse meshes of k-points, the list's energies can be several meV off.", "The lowest orders that were compared lie within 1 meV per magnetic atom of each other, so in this method the crystal would order only below about 10 K, if at all, unless other pairs of spins couple more strongly.", "The magnetic order is undecided, since the lowest states are too close to rank with confidence. One of them has a net moment of 7.0 μB per formula unit, and the values are for another. Spins are parallel out to 4.60 Å, and opposed in all of the Gd2–Gd2 pairs at 4.77 Å and in none of the Gd1–Gd2 pairs at 4.96 Å. The spins form alternating (010) layers, 1.6 to 2.1 Å apart. The pairs that S or Cl bridges at over 140° are Gd–S–Gd at 5.76 Å (159°), all opposed; and Gd–Cl–Gd at 6.98 Å (151°), all parallel.", "This is the lowest state found from 18 collinear starts. The list's distances and energies, per Gd, are from rougher runs with fewer k-points, on the structure relaxed from parallel spins. With the full k-points, and relaxed only where that promised a gain, this state lies 0.2 meV per Gd below parallel spins. Relaxing this order promised next to no gain, so its structure is the one to which the parallel start relaxed. The list leaves out further states, from −0.2 up."]}}